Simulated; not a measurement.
{"material": "P4mm PbTiO₃(100) on Fm-3m Xe(111)", "family": "junctions of semiconductors and insulators", "design": {"substrate": "Xe", "film": "PbTiO3", "fit": 1}, "method": "One abrupt interface between two stoichiometric slabs in vacuum, at 0 K, with the film strained to the substrate. Indices are on the axes of each space group's standard setting. Each crystal was relaxed beforehand in r²SCAN+rVV10 in VASP. The learned potential PET-MAD ranked its faces and endings, and with D3 chose the arrangement, and but for magnetic metals and some other magnets set the film's thinning and inner displacements and each slab's far face, which DFT holds as they are. r²SCAN+rVV10 in our DFT code (PAW, 480 eV, dipole correction) relaxed up to 6 Å on each side of the interface, and the same atoms of each slab alone, for up to three pairs of endings. The values are those of the pair with the highest work of separation less the cost of its two cuts, which is the potential's less what the bare slabs gain in DFT. Band edges are those of the unstrained bulk crystals in HSE06, plus any spin–orbit shift from r²SCAN in VASP, lined up by the atoms' potentials in each slab's middle, and followed to the interface along any field there.", "check_against_measurements": {"summary": "The valence offsets were compared with published measurements on 103 pairs, whatever face was measured, and the conduction offsets on 40, many of them derived from measured gaps. They were 0.91 and 0.93 eV off (root mean square). Half of the valence offsets were within 0.38 eV, but 19 missed by over 1 eV, and the worst by 3.9 eV. Sorted afterwards, those with a face that is said to be made neutral by a partly filled plane, or with a warning of a field, did no better than predicting no change, and those with a gap of over 6 eV were about 1.2 eV off. The work and the dipole are unchecked. About a fifth of the library was added after this comparison: most of its magnets, ordered alloys and semimetals, every crystal of over 24 atoms, and those with Pr, Nd or a noble gas.", "properties": {"valence offset": {"bar": "missed, with a mean error in a change of 0.92 eV, against a bar of 0.35 and 1.76 for predicting no change", "least_change_taken_as_resolved": "0.95 eV"}, "conduction offset": {"bar": "missed, with a mean error in a change of 0.70 eV, against a bar of 0.35 and 1.42 for predicting no change", "least_change_taken_as_resolved": "0.95 eV"}}}, "known_limit": "Our DFT code often warns that a k-mesh, which is shifted off Γ, lacks the crystal's symmetry. For 107 bulk crystals with that warning, the HSE06 gaps were within 0.1 eV of VASP's. Its effect on the slabs is untested.", "warnings": ["Nothing tests how far the two crystals would react in time, or whether this interface could be grown. Other faces, endings or oxygen contents can give very different values."], "substrate": {"formula": "Xe", "space_group": "Fm-3m", "lattice_lengths_A": [6.121, 6.121, 6.121], "face": "(111)", "cells_in_the_ending": 1, "outer_planes_before_relaxing": "Xe, Xe at 3.5 Å", "hse06_gap_eV": 6.97, "r2scan_rvv10_gap_without_spin_orbit_coupling_eV": 6.83, "spin_orbit_coupling_included": true, "bare_ionisation_energy_eV": 7.96, "bare_electron_affinity_eV": 0.99}, "film": {"formula": "PbTiO3", "space_group": "P4mm", "lattice_lengths_A": [3.895, 3.895, 4.133], "face": "(100)", "cells_in_the_ending": 1, "outer_planes_before_relaxing": "TiO₂, PbO at 1.9 Å", "on_the_relaxed_bare_face": "each element's outermost atom lies at a depth of 0.0 Å for O, 0.3 Å for Ti and 2.0 Å for Pb", "note": "The lattice lengths are the unstrained crystal's, and the bare levels the strained film's.", "hse06_gap_eV": 2.86, "r2scan_rvv10_gap_without_spin_orbit_coupling_eV": 2.0, "spin_orbit_coupling_included": true, "bare_ionisation_energy_eV": 6.24, "bare_electron_affinity_eV": 3.38}, "fit": "2 cells of PbTiO₃(100) on 2 of Xe(111), with [001] along [10-1], in 32.4 Å² and 62 atoms; the film is strained by +4.7% and −3.8% in the plane and +0.7% along its normal", "values": {"valence_offset_eV": 2.2, "conduction_offset_eV": -1.91, "work_of_separation_J_per_m2": 0.23, "shortest_distance_across_A": 3.44, "interface_dipole_eV": 0.48, "alignment": "straddling (type I), with the lower conduction edge in PbTiO₃ and the higher valence edge in PbTiO₃"}, "standard_errors": {}, "definitions": {"valence_offset_eV": "The film's valence edge less the substrate's.", "conduction_offset_eV": "The film's conduction edge less the substrate's.", "work_of_separation_J_per_m2": "The energy to part the interface into two relaxed slabs, with the film still strained.", "shortest_distance_across_A": "The shortest distance between an atom of the substrate and one of the film.", "interface_dipole_eV": "How far joining raises the film's levels against the substrate's, from where a common vacuum level puts them."}, "search": ["the learned potential PET-MAD, with D3's dispersion, relaxed 32 placings of 2 pairs of endings, and has a work of separation of 0.08 J/m² for this one", "PbTiO₃ ends, before relaxing and in one cell of its face, in TiO₂, PbO at 1.9 Å"], "other_endings": ["in the same DFT with PbTiO₃ ending in PbO, TiO₂ at 1.9 Å, which ranks 0.04 J/m² behind: valence offset +2.85 eV, conduction offset −1.27 eV, dipole +0.04 eV and work of separation 0.19 J/m², with a bare ionisation energy of 5.15 eV for PbTiO₃ and O–Xe nearest across (its joined cell's furthest atom, of Pb, moved 0.20 Å)"], "bonding": "shortest distance across 3.44 Å (Ti–Xe, the film's atom first); contacts within 1.17 times their covalent radii and 0.7 Å of both atoms' shortest: Ti–Xe 3.1 per nm² at 3.44 Å", "structure": {"cell_A": [[4.328, 0.0, 0.0], [0.0, 7.497, 0.0], [0.0, 0.0, 51.84]], "symbols": "Xe Xe Xe Xe Xe Xe Xe Xe Xe Xe Xe Xe Pb O Ti O O Pb O Ti O O Pb O Ti O O Pb O Ti O O Pb O Ti O O Pb O Ti O O Pb O Ti O O Pb O Ti O O Pb O Ti O O Pb O Ti O O", "substrate_atoms": 12, "positions_from_the_learned_potential_A": [[2.16, 1.24, 6.56], [4.32, 2.5, 10.18], [2.16, 3.75, 13.79], [2.16, 1.25, 17.32], [0.02, 2.57, 20.87], [4.27, 0.15, 24.5], [4.32, 4.99, 6.56], [2.15, 6.25, 10.18], [0.0, 7.5, 13.79], [0.0, 5.0, 17.32], [2.17, 6.33, 20.88], [2.25, 3.89, 24.41], [0.86, 2.06, 45.28], [3.77, 3.93, 45.27], [3.34, 3.93, 43.42], [1.58, 3.92, 43.44], [3.83, 2.05, 43.37], [1.01, 2.07, 41.4], [3.74, 3.92, 41.41], [3.35, 3.95, 39.47], [1.6, 3.89, 39.47], [3.79, 2.05, 39.47], [1.02, 2.1, 37.51], [3.74, 3.92, 37.51], [3.35, 3.95, 35.55], [1.6, 3.89, 35.55], [3.79, 2.05, 35.54], [1.02, 2.1, 33.58], [3.74, 3.92, 33.59], [3.35, 3.94, 31.66], [1.6, 3.93, 31.64], [3.79, 2.06, 31.64], [1.09, 2.06, 29.52], [3.7, 3.93, 29.68], [3.34, 3.93, 27.87], [1.58, 3.93, 27.89], [3.72, 2.06, 27.57], [0.86, 5.8, 45.28], [3.77, 0.18, 45.27], [3.34, 0.18, 43.42], [1.58, 0.17, 43.44], [3.83, 5.8, 43.37], [1.01, 5.82, 41.4], [3.74, 0.18, 41.41], [3.35, 0.2, 39.47], [1.6, 0.14, 39.47], [3.79, 5.8, 39.47], [1.02, 5.84, 37.51], [3.74, 0.17, 37.51], [3.35, 0.2, 35.55], [1.6, 0.14, 35.55], [3.79, 5.8, 35.54], [1.02, 5.84, 33.58], [3.74, 0.17, 33.59], [3.35, 0.19, 31.66], [1.6, 0.18, 31.65], [3.79, 5.8, 31.64], [1.09, 5.81, 29.54], [3.69, 0.18, 29.66], [3.35, 0.18, 27.85], [1.59, 0.18, 27.84], [3.72, 5.79, 27.56]], "relaxed_positions_A": [[2.16, 1.24, 6.56], [4.32, 2.5, 10.18], [2.16, 3.75, 13.79], [2.16, 1.25, 17.32], [0.02, 2.57, 20.89], [4.28, 0.15, 24.52], [4.32, 4.99, 6.56], [2.15, 6.25, 10.18], [0.0, 7.5, 13.79], [0.0, 5.0, 17.32], [2.16, 6.33, 20.9], [2.26, 3.89, 24.45], [0.85, 2.05, 45.26], [3.76, 3.93, 45.25], [3.33, 3.93, 43.41], [1.57, 3.92, 43.43], [3.82, 2.05, 43.36], [1.0, 2.07, 41.38], [3.73, 3.92, 41.4], [3.34, 3.95, 39.46], [1.59, 3.88, 39.46], [3.79, 2.05, 39.45], [1.02, 2.09, 37.49], [3.73, 3.92, 37.5], [3.34, 3.95, 35.53], [1.59, 3.88, 35.54], [3.79, 2.05, 35.53], [1.02, 2.09, 33.57], [3.73, 3.92, 33.57], [3.34, 3.93, 31.65], [1.59, 3.93, 31.63], [3.78, 2.05, 31.61], [1.09, 2.05, 29.54], [3.7, 3.93, 29.67], [3.35, 3.93, 27.85], [1.6, 3.93, 27.88], [3.73, 2.06, 27.57], [0.85, 5.8, 45.26], [3.76, 0.18, 45.25], [3.33, 0.18, 43.41], [1.57, 0.17, 43.43], [3.82, 5.8, 43.36], [1.0, 5.82, 41.38], [3.73, 0.17, 41.4], [3.34, 0.2, 39.46], [1.59, 0.14, 39.46], [3.79, 5.8, 39.45], [1.02, 5.84, 37.49], [3.73, 0.17, 37.5], [3.34, 0.2, 35.53], [1.59, 0.14, 35.54], [3.79, 5.8, 35.53], [1.02, 5.84, 33.57], [3.73, 0.17, 33.57], [3.34, 0.18, 31.65], [1.59, 0.18, 31.63], [3.78, 5.8, 31.62], [1.09, 5.81, 29.54], [3.68, 0.18, 29.65], [3.35, 0.18, 27.83], [1.61, 0.18, 27.82], [3.73, 5.79, 27.57]], "largest_force_eV_per_A": 0.02}, "notes_on_the_results": {"warnings": ["In the slab of PbTiO₃, the elements' potentials have shifted from the bulk's by amounts that differ by 0.35 eV, and their mean places its edges."]}, "run_times": ["structure search with the learned potential PET-MAD and D3 (62 atoms): 116 s on 16 vCPUs (AMD EPYC).", "r²SCAN+rVV10 potentials and edges of a bulk crystal in our DFT code, 2 runs (1 to 5 atoms): 4 s each on 16 vCPUs (AMD EPYC).", "HSE06 band edges of a bulk crystal in our DFT code, 2 runs (1 to 5 atoms): 6 to 10 s each on 16 vCPUs (AMD EPYC).", "r²SCAN+rVV10 relaxation of a slab in our DFT code, 5 runs (12 to 62 atoms): 32 to 81 s each on 16 vCPUs (Intel Xeon).", "r²SCAN+rVV10 single point of a slab in our DFT code, 5 runs (12 to 62 atoms): 14 to 112 s each on 16 vCPUs (Intel Xeon)."]}